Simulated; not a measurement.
{"property": "energy of a planar fault in a random alloy", "host": "Cu", "host_structure": "fcc", "alloy": "Cu(1−x)Ge(x) at x = 0.083", "fault": "midpoint of the slip by 1/6[1 1 -2] on (1 1 1)", "series": ["The midpoint of the slip by 1/6[1 1 -2] on (1 1 1) in fcc Cu(1−x)Ge(x)", "The midpoint of the slip by 1/6[1 1 -2] on (1 1 1) in fcc Cu with a guest on a twelfth of the sites of Cu"], "definition": "The energy is the excess over the same cell before it slips, for each unit of area. The midpoint lies at or near the top of the slip's barrier. It's the mean over six planes, each slipped in turn, with no atoms changing places, and so with no segregation. The alloy is taken as random, in the host's structure, and needn't be stable so.", "method": "r²SCAN, with plane waves and PAW, in a leaning periodic cell of 72 atoms with no vacuum, and one fault in its 13 Å. The cell is a special quasirandom one of our own making, with as many guests in each plane, annealed so that their pairs, and the changes in those on slipping, are near a random alloy's. Its volume and atoms were relaxed. After each slip the atoms and the cell's height relaxed again, with each atomic plane's centre held sideways. The plane waves faded out smoothly about a cutoff of 450 eV, with Gaussian smearing of 0.2 eV, and energies are taken to zero width. It was relaxed on 3×3×2 k-points, and its energy is on 6×6×4. The DFT code's search for lower electronic states ran on each final structure, on the coarser mesh, and included magnetic ones. PBEsol and RPBE repeated every slip as single points on r²SCAN's structures, at 360 and 360 eV. The structures were scaled by 0.997 for PBEsol and 1.027 for RPBE, which brings the pure host to that functional's own volume. There is no spin–orbit coupling, and no vibration or temperature. r²SCAN took 3 such cells, from different seeds, and the energy is their mean. The other methods took the first alone, and add r²SCAN's change from that to the mean. The details below are the first's.", "known_errors": "The energy of slip hasn't been checked against measurements. Denser k-meshes moved three metallic alloys' energies by about 2 mJ/m² or less, which is up to a third of a small one. Six pure metals in this short cell were within 3 mJ/m² of their own records, which is 16% for Ag. Dilute cells from different seeds can be alike, and then understate the error. ", "fault_energy_mJ_per_m2": {"r2SCAN": 142, "PBEsol": 144, "RPBE": 117}, "agreement": "The methods agree on the sign. They span 27, or 20% of their mean size.", "by_cell_r2SCAN_mJ_per_m2": [141, 141, 143], "by_slip_mJ_per_m2": {"r2SCAN": [140, 144, 104, 168, 156, 132], "PBEsol": [144, 146, 110, 167, 157, 136], "RPBE": [117, 119, 91.7, 133, 128, 110]}, "standard_deviation_of_single_slips_r2SCAN_mJ_per_m2": 22.1, "at_the_fault_r2SCAN": {"on_the_coarser_mesh_mJ_per_m2": 148, "expansion_along_the_normal_ang": 0.05, "bonds_across_a_plane": {"Cu–Cu": {"count": 21.8, "mean_ang": 2.527}, "Cu–Ge": {"count": 4.2, "mean_ang": 2.547}, "Ge–Ge": {"count": 0.2, "mean_ang": 2.735}}}, "before_the_slip_r2SCAN": {"a_ang": 3.609, "a_over_the_host's": 1.0094, "bonds_in_the_cell": {"Cu–Cu": {"count": 362.0, "mean_ang": 2.549}, "Cu–Ge": {"count": 68.0, "mean_ang": 2.565}, "Ge–Ge": {"count": 2.0, "mean_ang": 2.81}}, "mean_bader_charges_e": {"Cu": 0.0, "Ge": -0.05}, "cell_ang": [[7.656, -4.42, 0.0], [0.0, 8.841, 0.0], [0.0, 0.0, 12.503]], "atoms_ang": ["Cu 1.251 0.738 1.063", "Cu 2.545 2.957 1.051", "Cu 3.801 0.747 1.052", "Cu 5.078 2.943 1.021", "Ge 6.374 0.730 1.052", "Cu -0.014 7.356 1.057", "Cu 1.286 5.156 1.037", "Cu 2.525 -1.483 1.041", "Cu 3.787 5.137 0.986", "Cu 5.089 -1.478 1.038", "Cu 6.388 -3.703 1.030", "Cu 0.018 2.934 1.052", "Cu 2.543 1.472 3.119", "Cu 3.808 3.656 3.125", "Cu 5.085 1.469 3.135", "Cu 6.375 3.661 3.128", "Cu 0.000 5.890 3.153", "Cu 1.259 -0.740 3.122", "Cu 2.511 5.893 3.116", "Cu 3.797 -0.730 3.111", "Ge 5.026 -2.995 3.029", "Cu 6.378 -0.741 3.151", "Cu 0.004 1.466 3.140", "Cu 1.290 3.684 3.128", "Cu 0.013 -0.029 5.204", "Cu 1.319 2.228 5.194", "Cu 2.592 -0.015 5.154", "Cu 3.853 2.226 5.190", "Cu 5.105 0.035 5.217", "Cu 6.386 2.212 5.211", "Cu 0.026 4.448 5.227", "Cu 1.288 6.619 5.195", "Cu 2.556 4.425 5.221", "Cu 3.826 -2.208 5.202", "Cu 5.115 4.416 5.217", "Ge 6.432 -2.157 5.299", "Ge 1.386 0.672 7.222", "Cu 2.591 2.967 7.278", "Cu 3.884 0.746 7.291", "Cu 5.123 2.951 7.287", "Cu 6.399 0.753 7.305", "Cu 0.007 7.336 7.282", "Cu 1.290 5.153 7.299", "Cu 2.587 -1.519 7.286", "Cu 3.830 5.145 7.296", "Cu 5.098 -1.461 7.307", "Cu 6.384 -3.711 7.317", "Cu 0.050 2.971 7.351", "Cu 2.548 1.504 9.356", "Cu 3.829 3.689 9.367", "Cu 5.109 1.496 9.361", "Cu 6.363 3.670 9.391", "Cu 0.001 5.901 9.374", "Cu 1.262 -0.751 9.361", "Cu 2.549 5.884 9.360", "Cu 3.831 -0.732 9.371", "Cu 5.053 -2.941 9.373", "Cu 6.354 -0.687 9.383", "Ge -0.097 1.531 9.464", "Cu 1.287 3.717 9.404", "Cu -0.017 -0.027 11.488", "Cu 1.279 2.235 11.492", "Ge 2.574 -0.008 11.472", "Cu 3.819 2.236 11.431", "Cu 5.118 0.008 11.450", "Cu 6.377 2.218 11.439", "Cu 0.009 4.433 11.466", "Cu 1.280 6.620 11.437", "Cu 2.548 4.423 11.448", "Cu 3.835 -2.231 11.453", "Cu 5.088 4.411 11.465", "Cu 6.350 -2.208 11.508"]}, "run_times": ["r²SCAN relaxation of the perfect crystal, in the DFT code (1 atoms): 12 s on 8 vCPUs (AMD EPYC).", "r²SCAN relaxation and single point of the perfect alloy, in the DFT code, 3 runs (72 atoms): 621 to 659 s each on 16 vCPUs (AMD EPYC).", "r²SCAN relaxation and single point of the alloy, slipped on one plane, in the DFT code, 18 runs (72 atoms): 480 to 663 s each on 16 vCPUs (AMD EPYC).", "PBEsol search for the perfect crystal's volume, in the DFT code (1 atoms): 4 s on 8 vCPUs (AMD EPYC).", "PBEsol single points on r²SCAN's structures, in the DFT code, 7 runs (72 atoms): 181 to 234 s each on 16 vCPUs (AMD EPYC).", "RPBE search for the perfect crystal's volume, in the DFT code (1 atoms): 6 s on 8 vCPUs (AMD EPYC).", "RPBE single points on r²SCAN's structures, in the DFT code, 7 runs (72 atoms): 156 to 209 s each on 16 vCPUs (AMD EPYC)."]}